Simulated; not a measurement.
{"series": "On surfaces of AlF₃, a metal atom takes 2 CO", "what_changes": "the face or the site", "about": "These values are gathered from the members' own records, and the series may have further members that aren't given here. A pair of members is compared in the methods that have both. The methods disagree on it if two put it in opposite orders, each by more than any stated margin, and it's otherwise too close to tell if one is within that margin. Signs are counted likewise. A percentage is null where the mean size is within the margin. Agreement between methods doesn't show that they're right.", "quantities": [{"quantity": "the energy to take up the last ligand, in eV", "methods_and_checks": ["A model of a step in thermal atomic layer etching. Materials and reagents are varied systematically, so this pair needn't be a known or workable etch. Each value is the energy of its equation's right side less the left, so a large positive one is a very unfavourable step. What isn't in square brackets is a gas. Each gas is the one written molecule, though some would condense or form dimers, as those of Al and Ga do strongly. Plane-wave PAW DFT, with no zero-point terms. Learned potentials proposed the structures, r²SCAN+rVV10 converged them, and any other method is a single point on those. RPBE has no dispersion term, so can put a state that dispersion binds, as it does a large adsorbed molecule, far too high. This sort of step hasn't been checked against measurements on surfaces. With two or more ligands on the atom, one search alone can miss a far lower form. "], "members": [{"member": "amorphous AlF₃", "note": "No reliable value was found."}, {"member": "α-AlF₃(01-12) at its fivefold site", "note": "[Al with 1 CO] + CO → [Al with 2 CO]. In r²SCAN+rVV10 the last CO's uptake costs energy. Only forms that hold it on this Al atom were counted, so that state may be a forced one, whose energy includes the cost of opening the site, or a lower form was missed. The bonds that tie the atom to the surface fall from 5 to 4. By a learned potential, the surface with 2 CO on its Al atom is metastable by about 2.5 eV.", "r²SCAN+rVV10": 1.69, "HSE06-D3(BJ)": 1.94, "rev-vdW-DF2": 1.74, "RPBE": 2.41, "ωB97M-V": 1.88}, {"member": "α-AlF₃(01-12) at its sixfold site", "note": "[Al with 1 CO] + CO → [Al with 2 CO]. With 1 CO, 1 of the surface's own F has gone to a new site, and that state's energy includes this, on which the methods can differ much. With 2 CO, 3 of the surface's own F have gone to new sites, and that state's energy includes this, on which the methods can differ much. In r²SCAN+rVV10 the last CO's uptake costs energy. Only forms that hold it on this Al atom were counted, so that state may be a forced one, whose energy includes the cost of opening the site, or a lower form was missed. The bonds that tie the atom to the surface fall from 5 to 4. By a learned potential, the surface with 2 CO on its Al atom is metastable by about 3.2 eV.", "r²SCAN+rVV10": 1.78, "HSE06-D3(BJ)": 1.95, "rev-vdW-DF2": 1.76, "RPBE": 2.3, "ωB97M-V": 2.0}, {"member": "α-AlF₃(01-12) with one added AlF₃ unit", "note": "[Al with 1 CO] + CO → [Al with 2 CO]. With 1 CO, the Al atom has moved 2.4 Å from its site. By a learned potential, the surface with 2 CO on its Al atom is metastable by about 1.6 eV.", "r²SCAN+rVV10": -0.18, "HSE06-D3(BJ)": 0.06, "rev-vdW-DF2": -0.05, "RPBE": 0.61, "ωB97M-V": 0.04}, {"member": "α-AlF₃(11-20)", "note": "[Al with 1 CO] + CO → [Al with 2 CO]. By a learned potential, the surface with 2 CO on its Al atom is metastable by about 0.8 eV.", "r²SCAN+rVV10": 0.03, "HSE06-D3(BJ)": 0.2, "rev-vdW-DF2": 0.11, "RPBE": 0.63, "ωB97M-V": 0.18}], "agreement": {"margin": 0.03, "all methods but RPBE": {"on_each_member's_sign": {"agree": 2, "disagree": 1, "too_close_to_tell": 1}, "on_each_pair's_order": {"agree": 5, "disagree": 0, "too_close_to_tell": 1}}, "all methods": {"on_each_member's_sign": {"agree": 2, "disagree": 1, "too_close_to_tell": 1}, "on_each_pair's_order": {"agree": 4, "disagree": 1, "too_close_to_tell": 1}}, "HSE06-D3(BJ) against r²SCAN+rVV10": {"on_each_member's_sign": {"agree": 2, "disagree": 1, "too_close_to_tell": 1}, "on_each_pair's_order": {"agree": 5, "disagree": 0, "too_close_to_tell": 1}, "mean_difference": 0.207, "mean_absolute_difference_as_percent_of_the_mean_size": 22.6, "mean_absolute_difference_in_changes_between_members_as_percent_of_their_mean_size": 4.1}, "rev-vdW-DF2 against r²SCAN+rVV10": {"on_each_member's_sign": {"agree": 3, "disagree": 0, "too_close_to_tell": 1}, "on_each_pair's_order": {"agree": 5, "disagree": 0, "too_close_to_tell": 1}, "mean_difference": 0.06, "mean_absolute_difference_as_percent_of_the_mean_size": 7.6, "mean_absolute_difference_in_changes_between_members_as_percent_of_their_mean_size": 6.4}, "ωB97M-V against r²SCAN+rVV10": {"on_each_member's_sign": {"agree": 2, "disagree": 1, "too_close_to_tell": 1}, "on_each_pair's_order": {"agree": 6, "disagree": 0}, "mean_difference": 0.195, "mean_absolute_difference_as_percent_of_the_mean_size": 21.2, "mean_absolute_difference_in_changes_between_members_as_percent_of_their_mean_size": 3.2}, "RPBE against r²SCAN+rVV10": {"on_each_member's_sign": {"agree": 2, "disagree": 1, "too_close_to_tell": 1}, "on_each_pair's_order": {"agree": 4, "disagree": 1, "too_close_to_tell": 1}, "mean_difference": 0.657, "mean_absolute_difference_as_percent_of_the_mean_size": 71.5, "mean_absolute_difference_in_changes_between_members_as_percent_of_their_mean_size": 12.3}}}, {"quantity": "the energy for the atom to leave with its ligands, in eV", "methods_and_checks": ["A model of a step in thermal atomic layer etching. Materials and reagents are varied systematically, so this pair needn't be a known or workable etch. Each value is the energy of its equation's right side less the left, so a large positive one is a very unfavourable step. What isn't in square brackets is a gas. Each gas is the one written molecule, though some would condense or form dimers, as those of Al and Ga do strongly. Plane-wave PAW DFT, with no zero-point terms. Learned potentials proposed the structures, r²SCAN+rVV10 converged them, and any other method is a single point on those. RPBE has no dispersion term, so can put a state that dispersion binds, as it does a large adsorbed molecule, far too high. This sort of step hasn't been checked against measurements on surfaces. With two or more ligands on the atom, one search alone can miss a far lower form. "], "members": [{"member": "amorphous AlF₃", "note": "[Al with 2 CO] → [vacancy] + AlF₃(CO)₂. With 2 CO, 1 of the surface's own F has gone to a new site, and that state's energy includes this, on which the methods can differ much. By a learned potential, the surface with 2 CO on its Al atom is metastable by about 1.0 eV. Its own record lists a doubt.", "r²SCAN+rVV10": 3.25, "HSE06-D3(BJ)": 2.78, "rev-vdW-DF2": 2.6, "RPBE": 1.06, "ωB97M-V": 3.11}, {"member": "α-AlF₃(01-12) at its fivefold site", "note": "[Al with 2 CO] → [vacancy] + AlF₃(CO)₂. In r²SCAN+rVV10 the last CO's uptake costs energy. Only forms that hold it on this Al atom were counted, so that state may be a forced one, whose energy includes the cost of opening the site, or a lower form was missed. The bonds that tie the atom to the surface fall from 5 to 4. By a learned potential, the surface with 2 CO on its Al atom is metastable by about 2.5 eV. In r²SCAN+rVV10 the vacancy can heal by 0.7 eV.", "r²SCAN+rVV10": 3.85, "HSE06-D3(BJ)": 3.12, "rev-vdW-DF2": 2.91, "RPBE": 0.55, "ωB97M-V": 3.51}, {"member": "α-AlF₃(01-12) at its sixfold site", "note": "[Al with 2 CO] → [vacancy] + AlF₃(CO)₂. With 2 CO, 3 of the surface's own F have gone to new sites, and that state's energy includes this, on which the methods can differ much. In r²SCAN+rVV10 the last CO's uptake costs energy. Only forms that hold it on this Al atom were counted, so that state may be a forced one, whose energy includes the cost of opening the site, or a lower form was missed. The bonds that tie the atom to the surface fall from 5 to 4. By a learned potential, the surface with 2 CO on its Al atom is metastable by about 3.2 eV. In r²SCAN+rVV10 the vacancy can heal by 0.8 eV.", "r²SCAN+rVV10": 3.22, "HSE06-D3(BJ)": 2.57, "rev-vdW-DF2": 2.38, "RPBE": 0.19, "ωB97M-V": 2.83}, {"member": "α-AlF₃(01-12) with one added AlF₃ unit", "note": "[Al with 2 CO] → [vacancy] + AlF₃(CO)₂. By a learned potential, the surface with 2 CO on its Al atom is metastable by about 1.6 eV.", "r²SCAN+rVV10": 2.52, "HSE06-D3(BJ)": 2.09, "rev-vdW-DF2": 2.0, "RPBE": 0.59, "ωB97M-V": 2.26}, {"member": "α-AlF₃(11-20)", "note": "[Al with 2 CO] → [vacancy] + AlF₃(CO)₂. By a learned potential, the surface with 2 CO on its Al atom is metastable by about 0.8 eV. In r²SCAN+rVV10 the vacancy can heal by 0.9 eV.", "r²SCAN+rVV10": 3.95, "HSE06-D3(BJ)": 3.41, "rev-vdW-DF2": 3.18, "RPBE": 1.29, "ωB97M-V": 3.65}], "agreement": {"margin": 0.03, "all methods but RPBE": {"on_each_member's_sign": {"agree": 5, "disagree": 0}, "on_each_pair's_order": {"agree": 9, "disagree": 0, "too_close_to_tell": 1}}, "all methods": {"on_each_member's_sign": {"agree": 5, "disagree": 0}, "on_each_pair's_order": {"agree": 6, "disagree": 3, "too_close_to_tell": 1}}, "HSE06-D3(BJ) against r²SCAN+rVV10": {"on_each_member's_sign": {"agree": 5, "disagree": 0}, "on_each_pair's_order": {"agree": 9, "disagree": 0, "too_close_to_tell": 1}, "mean_difference": -0.564, "mean_absolute_difference_as_percent_of_the_mean_size": 16.8, "mean_absolute_difference_in_changes_between_members_as_percent_of_their_mean_size": 22.3}, "rev-vdW-DF2 against r²SCAN+rVV10": {"on_each_member's_sign": {"agree": 5, "disagree": 0}, "on_each_pair's_order": {"agree": 9, "disagree": 0, "too_close_to_tell": 1}, "mean_difference": -0.744, "mean_absolute_difference_as_percent_of_the_mean_size": 22.2, "mean_absolute_difference_in_changes_between_members_as_percent_of_their_mean_size": 29.5}, "ωB97M-V against r²SCAN+rVV10": {"on_each_member's_sign": {"agree": 5, "disagree": 0}, "on_each_pair's_order": {"agree": 9, "disagree": 0, "too_close_to_tell": 1}, "mean_difference": -0.286, "mean_absolute_difference_as_percent_of_the_mean_size": 8.5, "mean_absolute_difference_in_changes_between_members_as_percent_of_their_mean_size": 16.6}, "RPBE against r²SCAN+rVV10": {"on_each_member's_sign": {"agree": 5, "disagree": 0}, "on_each_pair's_order": {"agree": 6, "disagree": 3, "too_close_to_tell": 1}, "mean_difference": -2.62, "mean_absolute_difference_as_percent_of_the_mean_size": 78.1, "mean_absolute_difference_in_changes_between_members_as_percent_of_their_mean_size": 102.6}}}, {"quantity": "the energy of the whole removal from this site, in eV", "methods_and_checks": ["A model of a step in thermal atomic layer etching. Materials and reagents are varied systematically, so this pair needn't be a known or workable etch. Each value is the energy of its equation's right side less the left, so a large positive one is a very unfavourable step. What isn't in square brackets is a gas. Each gas is the one written molecule, though some would condense or form dimers, as those of Al and Ga do strongly. Plane-wave PAW DFT, with no zero-point terms. Learned potentials proposed the structures, r²SCAN+rVV10 converged them, and any other method is a single point on those. RPBE has no dispersion term, so can put a state that dispersion binds, as it does a large adsorbed molecule, far too high. This sort of step hasn't been checked against measurements on surfaces. With two or more ligands on the atom, one search alone can miss a far lower form. "], "members": [{"member": "amorphous AlF₃", "note": "[surface] + 2 CO → [vacancy] + AlF₃(CO)₂. Its own record lists a doubt.", "r²SCAN+rVV10": 3.22, "HSE06-D3(BJ)": 2.86, "rev-vdW-DF2": 2.7, "RPBE": 1.72, "ωB97M-V": 3.23}, {"member": "α-AlF₃(01-12) at its fivefold site", "note": "[surface] + 2 CO → [vacancy] + AlF₃(CO)₂. In r²SCAN+rVV10 the vacancy can heal by 0.7 eV.", "r²SCAN+rVV10": 4.52, "HSE06-D3(BJ)": 4.16, "rev-vdW-DF2": 3.77, "RPBE": 2.53, "ωB97M-V": 4.49}, {"member": "α-AlF₃(01-12) at its sixfold site", "note": "[surface] + 2 CO → [vacancy] + AlF₃(CO)₂. In r²SCAN+rVV10 the vacancy can heal by 0.8 eV.", "r²SCAN+rVV10": 4.59, "HSE06-D3(BJ)": 4.23, "rev-vdW-DF2": 3.83, "RPBE": 2.61, "ωB97M-V": 4.55}, {"member": "α-AlF₃(01-12) with one added AlF₃ unit", "note": "[surface] + 2 CO → [vacancy] + AlF₃(CO)₂.", "r²SCAN+rVV10": 2.34, "HSE06-D3(BJ)": 2.12, "rev-vdW-DF2": 1.87, "RPBE": 1.1, "ωB97M-V": 2.35}, {"member": "α-AlF₃(11-20)", "note": "[surface] + 2 CO → [vacancy] + AlF₃(CO)₂. In r²SCAN+rVV10 the vacancy can heal by 0.9 eV.", "r²SCAN+rVV10": 3.11, "HSE06-D3(BJ)": 2.84, "rev-vdW-DF2": 2.54, "RPBE": 1.52, "ωB97M-V": 3.09}], "agreement": {"margin": 0.03, "all methods but RPBE": {"on_each_member's_sign": {"agree": 5, "disagree": 0}, "on_each_pair's_order": {"agree": 9, "disagree": 0, "too_close_to_tell": 1}}, "all methods": {"on_each_member's_sign": {"agree": 5, "disagree": 0}, "on_each_pair's_order": {"agree": 9, "disagree": 0, "too_close_to_tell": 1}}, "HSE06-D3(BJ) against r²SCAN+rVV10": {"on_each_member's_sign": {"agree": 5, "disagree": 0}, "on_each_pair's_order": {"agree": 9, "disagree": 0, "too_close_to_tell": 1}, "mean_difference": -0.314, "mean_absolute_difference_as_percent_of_the_mean_size": 8.8, "mean_absolute_difference_in_changes_between_members_as_percent_of_their_mean_size": 6.3}, "rev-vdW-DF2 against r²SCAN+rVV10": {"on_each_member's_sign": {"agree": 5, "disagree": 0}, "on_each_pair's_order": {"agree": 10, "disagree": 0}, "mean_difference": -0.614, "mean_absolute_difference_as_percent_of_the_mean_size": 17.3, "mean_absolute_difference_in_changes_between_members_as_percent_of_their_mean_size": 13.7}, "ωB97M-V against r²SCAN+rVV10": {"on_each_member's_sign": {"agree": 5, "disagree": 0}, "on_each_pair's_order": {"agree": 10, "disagree": 0}, "mean_difference": -0.014, "mean_absolute_difference_as_percent_of_the_mean_size": 0.6, "mean_absolute_difference_in_changes_between_members_as_percent_of_their_mean_size": 2.4}, "RPBE against r²SCAN+rVV10": {"on_each_member's_sign": {"agree": 5, "disagree": 0}, "on_each_pair's_order": {"agree": 10, "disagree": 0}, "mean_difference": -1.66, "mean_absolute_difference_as_percent_of_the_mean_size": 46.7, "mean_absolute_difference_in_changes_between_members_as_percent_of_their_mean_size": 33.5}}}]}